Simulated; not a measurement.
{"formula": "SnF3", "space_group": "P4_2/mcm", "property": "electric field gradients and quadrupole couplings", "method": {"name": "r²SCAN", "program": "dft", "known_error": "In our tests on 74 crystals, 83 quadrupole couplings of various elements lay typically 10% from the measured ones, and within 25% four times in five, though small ones can be far off."}, "notes": ["The gradients are for atoms at rest. Vzz is the tensor's principal value of largest size. A site's number counts its element's sites in the structure's order.", "Spin–orbit coupling is left out, which can move the gradients at and beside Sn. In our tests it moved some heavy elements' by next to nothing, and Bi's in Bi₂Se₃ by over half.", "The remaining notes are on the crystal's structure and ground state.", "The gap of a halide in r²SCAN is typically 25 to 35% too narrow, by our tests."], "caution": "The crystal's structure or ground state is in some doubt; see the notes after the results.", "structure": {"cell": {"a": 5.101, "c": 9.036}, "sites": [["Sn", "2a", 0, 0, 0], ["Sn", "2d", 0.5, 0.5, 0.25], ["F", "4i", 0.2754, 0.2754, 0], ["F", "8o", 0.1996, 0.1996, 0.3499]], "relaxed_in": "r²SCAN", "starting_structure": "a guess, made by putting other elements into another crystal's structure, and relaxing or resizing it with learned potentials"}, "values": {"sites": {"Sn1": {"Vzz_1e21_V_per_m2": 2.85, "asymmetry": 0.4}, "Sn2": {"Vzz_1e21_V_per_m2": 3.44, "asymmetry": 0.0}, "F1": {"Vzz_1e21_V_per_m2": 11.5, "asymmetry": 0.42, "Vzz_axis": "at right angles to c (towards a neighbouring Sn)"}, "F2": {"Vzz_1e21_V_per_m2": 14.0, "asymmetry": 0.03, "Vzz_axis": "towards a neighbouring Sn"}}}, "ground_state": {"method": "r²SCAN", "program": "dft", "energy_above_hull_meV_per_atom": 25, "magnetic_order": "none"}, "notes_on_the_results": {"notes": ["By Löwdin's projections, F1's p orbital along the axis of Vzz holds 1.77 electrons, and the two across it 1.93 each on average; F2's p orbital along the axis of Vzz holds 1.74 electrons, and the two across it 1.95 each on average. These counts move charge from anions to cations, so they compare only between sites with like neighbours, and to about 0.03 electron. In our tests such counts followed large changes of a gradient, but not always those of about 10%.", "The remaining notes are on the crystal's structure and ground state.", "The crystal lies 25 meV per atom above another structure of this formula, one built by analogy with a form of SnGeF₆, in space group C2/c."]}, "run_times": {"this_property": ["r²SCAN single point with electric field gradients (16 atoms, 150 k-points): 13 s on 4 vCPUs (AMD EPYC).", "r²SCAN single point (16 atoms, 150 k-points): 19 s on 4 vCPUs (AMD EPYC).", "Together these used 2.1 vCPU-minutes."]}}